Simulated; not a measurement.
{"series": "OH replaced by X (7.5 per nm², or 1 for each (1×1) cell of the unreconstructed face), on a rearranged form of hydroxylated hexagonal La₂O₃(0001), with OH", "what_changes": "the halogen X", "about": "These values are gathered from the members' own records, and the series may have further members that aren't given here. A pair of members is compared in the methods that have both. The methods disagree on it if two put it in opposite orders, each by more than any stated margin, and it's otherwise too close to tell if one is within that margin. Signs are counted likewise. A percentage is null where the mean size is within the margin. Agreement between methods doesn't show that they're right.", "quantities": [{"quantity": "the mean energy of OH(surface) + HX(g) → X(surface) + H₂O(g), in eV", "methods_and_checks": ["r²SCAN+rVV10, on the lowest structures that a search on learned potentials and DFT's relaxations found. A mean or a change counts from the starting surface. RPBE, rev-vdW-DF2 and HSE06 are single points on the r²SCAN+rVV10 structures and lattice, and of those only rev-vdW-DF2 has dispersion. The cell keeps the untreated lattice, so a modified layer can be strained. Energies have no zero-point, thermal or spin–orbit terms, and none is a barrier. These values haven't been checked against measurements. The starting surface is a rearranged form, which a search with nothing added found below the surface as it was first made."], "members": [{"member": "F", "note": "Back bonds broken in the cell, besides those of the atoms that were exchanged: 0. Added atoms that lie beneath a neighbour: 1. A structure with no broken back bond, and no added atom beneath a neighbour, is within 0.01 eV for each added atom, which is too near to rank.", "r²SCAN+rVV10": -0.82, "RPBE": -0.87, "rev-vdW-DF2": -0.78, "HSE06": -0.84}, {"member": "Cl", "note": "Back bonds broken in the cell, besides those of the atoms that were exchanged: 2. Added atoms that lie beneath a neighbour: 0. Atoms other than H, N, O, S and halogens that lie over 1.2 Å from the starting places that they best match: 1 La (up to 1.3 Å). New bonds among the surface's own atoms: 9 La–O. New bonds to the starting surface's terminal groups aren't counted, though those can take part.", "r²SCAN+rVV10": -0.76, "RPBE": -0.62, "rev-vdW-DF2": -0.7, "HSE06": -0.73}, {"member": "Br", "note": "Back bonds broken in the cell, besides those of the atoms that were exchanged: 14 (6 of them to the starting surface's bridging OH, NHₓ or F). Added atoms that lie beneath a neighbour: 4. Atoms other than H, N, O, S and halogens that lie over 1.2 Å from the starting places that they best match: 9 La (up to 4.5 Å; 4 lifted by over 1.5 Å, and at most 3.0). With so many moved, another matching of the atoms could give far fewer broken and new bonds. New bonds among the surface's own atoms: 14 La–O. These changes count from the rearranged start. Of the back bonds of the surface as it was first made it breaks fewer (13), so some may only undo that rearrangement. New bonds to the starting surface's terminal groups aren't counted, though those can take part.", "r²SCAN+rVV10": -0.84, "RPBE": -0.98, "rev-vdW-DF2": -0.78, "HSE06": -0.97}], "agreement": {"margin": 0.03, "all methods": {"on_each_member's_sign": {"agree": 3, "disagree": 0}, "on_each_pair's_order": {"agree": 2, "disagree": 0, "too_close_to_tell": 1}}, "RPBE against r²SCAN+rVV10": {"on_each_member's_sign": {"agree": 3, "disagree": 0}, "on_each_pair's_order": {"agree": 2, "disagree": 0, "too_close_to_tell": 1}, "mean_difference": -0.0167, "mean_absolute_difference_as_percent_of_the_mean_size": 13.6, "mean_absolute_difference_in_changes_between_members_as_percent_of_their_mean_size": 350.0}, "rev-vdW-DF2 against r²SCAN+rVV10": {"on_each_member's_sign": {"agree": 3, "disagree": 0}, "on_each_pair's_order": {"agree": 2, "disagree": 0, "too_close_to_tell": 1}, "mean_difference": 0.0533, "mean_absolute_difference_as_percent_of_the_mean_size": 6.6, "mean_absolute_difference_in_changes_between_members_as_percent_of_their_mean_size": 25.0}, "HSE06 against r²SCAN+rVV10": {"on_each_member's_sign": {"agree": 3, "disagree": 0}, "on_each_pair's_order": {"agree": 2, "disagree": 0, "too_close_to_tell": 1}, "mean_difference": -0.04, "mean_absolute_difference_as_percent_of_the_mean_size": 7.4, "mean_absolute_difference_in_changes_between_members_as_percent_of_their_mean_size": 200.0}}}, {"quantity": "the rise of the vacuum level over the slab's inside, in eV", "methods_and_checks": ["r²SCAN+rVV10, on the lowest structures that a search on learned potentials and DFT's relaxations found. A mean or a change counts from the starting surface. RPBE, rev-vdW-DF2 and HSE06 are single points on the r²SCAN+rVV10 structures and lattice, and of those only rev-vdW-DF2 has dispersion. The cell keeps the untreated lattice, so a modified layer can be strained. Energies have no zero-point, thermal or spin–orbit terms, and none is a barrier. These values haven't been checked against measurements. The starting surface is a rearranged form, which a search with nothing added found below the surface as it was first made. A rebuilt layer's shift of levels depends on the structure that its search ended in, which all the methods share. In 76 such layers a second search moved it by a mean 22% (0.24 eV) in r²SCAN+rVV10, and by up to 2 eV, with a change of sign. It moved 78 plain overlayers' shifts by a mean 4%, and seven of those by 0.05 to 0.5 eV."], "members": [{"member": "F", "r²SCAN+rVV10": 1.07, "RPBE": 1.03, "rev-vdW-DF2": 1.06, "HSE06": 1.1}, {"member": "Cl", "r²SCAN+rVV10": 3.13, "RPBE": 3.02, "rev-vdW-DF2": 2.99, "HSE06": 3.16}, {"member": "Br", "r²SCAN+rVV10": 2.05, "RPBE": 1.98, "rev-vdW-DF2": 1.97, "HSE06": 2.05}], "agreement": {"margin": 0.03, "all methods": {"on_each_member's_sign": {"agree": 3, "disagree": 0}, "on_each_pair's_order": {"agree": 3, "disagree": 0}}, "RPBE against r²SCAN+rVV10": {"on_each_member's_sign": {"agree": 3, "disagree": 0}, "on_each_pair's_order": {"agree": 3, "disagree": 0}, "mean_difference": -0.0733, "mean_absolute_difference_as_percent_of_the_mean_size": 3.5, "mean_absolute_difference_in_changes_between_members_as_percent_of_their_mean_size": 3.4}, "rev-vdW-DF2 against r²SCAN+rVV10": {"on_each_member's_sign": {"agree": 3, "disagree": 0}, "on_each_pair's_order": {"agree": 3, "disagree": 0}, "mean_difference": -0.0767, "mean_absolute_difference_as_percent_of_the_mean_size": 3.7, "mean_absolute_difference_in_changes_between_members_as_percent_of_their_mean_size": 6.3}, "HSE06 against r²SCAN+rVV10": {"on_each_member's_sign": {"agree": 3, "disagree": 0}, "on_each_pair's_order": {"agree": 3, "disagree": 0}, "mean_difference": 0.02, "mean_absolute_difference_as_percent_of_the_mean_size": 1.0, "mean_absolute_difference_in_changes_between_members_as_percent_of_their_mean_size": 1.5}}}, {"quantity": "the energy to take off LaX₃(g), in eV", "methods_and_checks": ["r²SCAN+rVV10. Each value is one local removal from the lowest structure that a search found, with ligands from within 5 Å. What stays behind was only relaxed, so a value is an upper bound, and can jump by several eV between members with the atom that was within reach and how well its hole heals. All the methods share those structures, so their agreement doesn't make such a jump a trend in etching. None has been checked against a measurement. RPBE, rev-vdW-DF2 and HSE06 are single points on the r²SCAN+rVV10 structures and lattice, and of those only rev-vdW-DF2 has dispersion. The cell keeps the untreated lattice, so a modified layer can be strained. Energies have no zero-point, thermal or spin–orbit terms, and none is a barrier."], "members": [{"member": "F", "note": "Bonds cut: 4 La–O and 7 La–F. It had 3 of its 3 ligands already.", "r²SCAN+rVV10": 7.02, "RPBE": 4.02, "rev-vdW-DF2": 6.22, "HSE06": 5.74}, {"member": "Cl", "note": "Bonds cut: 5 La–O and 6 La–Cl. It had 3 of its 3 ligands already.", "r²SCAN+rVV10": 5.68, "RPBE": 2.31, "rev-vdW-DF2": 5.17, "HSE06": 4.12}, {"member": "Br", "note": "Bonds cut: 3 La–O and 6 La–Br. It had 3 of its 3 ligands already.", "r²SCAN+rVV10": 6.53, "RPBE": 3.95, "rev-vdW-DF2": 5.96, "HSE06": 5.24}], "agreement": {"margin": 0.03, "all methods": {"on_each_member's_sign": {"agree": 3, "disagree": 0}, "on_each_pair's_order": {"agree": 3, "disagree": 0}}, "RPBE against r²SCAN+rVV10": {"on_each_member's_sign": {"agree": 3, "disagree": 0}, "on_each_pair's_order": {"agree": 3, "disagree": 0}, "mean_difference": -2.98, "mean_absolute_difference_as_percent_of_the_mean_size": 46.5, "mean_absolute_difference_in_changes_between_members_as_percent_of_their_mean_size": 59.0}, "rev-vdW-DF2 against r²SCAN+rVV10": {"on_each_member's_sign": {"agree": 3, "disagree": 0}, "on_each_pair's_order": {"agree": 3, "disagree": 0}, "mean_difference": -0.627, "mean_absolute_difference_as_percent_of_the_mean_size": 9.8, "mean_absolute_difference_in_changes_between_members_as_percent_of_their_mean_size": 21.6}, "HSE06 against r²SCAN+rVV10": {"on_each_member's_sign": {"agree": 3, "disagree": 0}, "on_each_pair's_order": {"agree": 3, "disagree": 0}, "mean_difference": -1.38, "mean_absolute_difference_as_percent_of_the_mean_size": 21.5, "mean_absolute_difference_in_changes_between_members_as_percent_of_their_mean_size": 20.9}}}]}